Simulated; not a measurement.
{"material": "amorphous Si₆₇Al₃₃ oxynitride with 32% N", "family": "silicate, aluminate and oxynitride glasses", "design": {"Al": 33, "Mg": 0, "Sr": 0, "La": 0, "Y": 0, "Sc": 0, "Ta": 0, "Ti": 0, "nitrogen": 32}, "nominal_atomic_percent": {"Si": 25.95, "Al": 12.78, "O": 41.66, "N": 19.61}, "method": "One small cell of this glass, which a learned potential quenched from the melt. r²SCAN in the DFT code relaxed the atoms without spin, in a cell whose volume the potential had set, and HSE06 was run on the result. A gap lies between a cell's highest filled and lowest empty levels at Γ, so tail and defect states count. The formation energy is from the elements' crystals and O₂ and N₂ molecules, with no correction. The quench is many orders of magnitude faster than any real melt's, and the glass has no hydrogen or pores, so a deposited film may be denser or lighter. This composition may crystallise, unmix or lose nitrogen when it is really melted.", "check_against_measurements": "None of these values has been checked against measurements.", "atoms_in_the_cell": {"Al": 10, "N": 16, "O": 33, "Si": 21}, "shows_crystalline_order": false, "formation_energy_ev_per_atom": -2.316, "r2scan_gap_ev": 3.627, "hse06_gap_ev": 4.53, "relaxation": {"converged": true, "steps": 8, "energy_change_ev": -0.094, "largest_force_left_ev_per_angstrom": 0.011}, "structure_from_the_learned_potential": {"cubic_cell_side_angstrom": 9.971, "positions_angstrom": {"Al": [[2.913, 2.229, 8.683], [7.213, 2.236, 5.987], [3.642, 7.231, 1.377], [1.278, 6.283, 4.398], [7.623, 8.804, 0.176], [4.447, 2.478, 6.381], [2.239, 4.093, 5.836], [9.96, 1.275, 9.666], [9.525, 2.57, 4.399], [4.587, 9.765, 6.553]], "N": [[9.693, 7.005, 8.176], [1.633, 9.181, 8.152], [7.087, 7.557, 8.872], [5.521, 2.379, 0.939], [7.206, 6.317, 3.458], [5.05, 5.749, 7.882], [4.452, 8.581, 8.06], [4.782, 4.612, 2.737], [3.403, 3.961, 9.928], [2.992, 2.849, 2.301], [3.252, 3.673, 7.347], [3.322, 1.082, 7.066], [0.936, 1.783, 8.052], [2.263, 5.889, 8.806], [3.934, 9.359, 4.815], [1.114, 0.078, 5.486]], "O": [[9.76, 5.705, 3.807], [6.486, 8.891, 3.922], [2.848, 8.499, 0.529], [5.795, 1.162, 6.246], [1.483, 5.844, 6.197], [8.951, 8.515, 4.352], [1.368, 1.344, 0.722], [3.602, 3.013, 4.924], [7.504, 5.74, 6.885], [2.086, 0.276, 3.003], [9.225, 9.545, 9.487], [1.842, 7.834, 4.038], [4.881, 6.814, 0.259], [0.692, 3.121, 5.716], [8.169, 5.083, 9.419], [5.974, 3.589, 6.33], [0.576, 4.506, 0.573], [9.087, 9.323, 6.943], [8.44, 2.577, 7.139], [0.459, 2.326, 3.006], [2.457, 5.983, 1.636], [6.331, 9.918, 0.111], [8.349, 4.377, 1.944], [4.725, 9.889, 2.151], [8.069, 8.353, 1.804], [5.27, 5.806, 5.157], [8.148, 3.689, 4.423], [3.739, 0.76, 9.65], [0.203, 4.443, 7.845], [4.64, 7.357, 2.969], [2.397, 4.914, 4.203], [8.567, 1.151, 5.009], [8.884, 2.567, 0.028]], "Si": [[9.936, 8.694, 8.207], [3.46, 3.863, 3.541], [2.038, 5.098, 0.382], [2.258, 9.351, 4.343], [8.949, 4.096, 0.483], [3.659, 4.92, 8.425], [4.371, 3.426, 1.361], [8.371, 5.022, 3.419], [9.38, 9.697, 5.39], [0.937, 5.896, 7.755], [1.733, 1.675, 2.26], [4.936, 9.006, 3.497], [5.155, 0.791, 0.78], [3.154, 9.152, 9.078], [7.742, 8.004, 3.329], [9.961, 2.977, 7.258], [5.386, 7.279, 8.755], [8.082, 6.304, 8.35], [5.985, 5.241, 6.535], [5.524, 5.958, 3.536], [1.724, 0.544, 7.038]]}}, "structure_relaxed_by_dft": {"cubic_cell_side_angstrom": 9.971, "positions_angstrom": {"Al": [[2.871, 2.222, 8.718], [7.209, 2.257, 5.963], [3.641, 7.242, 1.358], [1.265, 6.283, 4.402], [7.607, 8.805, 0.17], [4.443, 2.465, 6.385], [2.256, 4.097, 5.853], [9.964, 1.278, 9.661], [9.534, 2.568, 4.395], [4.576, 9.745, 6.54]], "N": [[9.69, 7.006, 8.173], [1.631, 9.194, 8.135], [7.089, 7.553, 8.862], [5.554, 2.381, 0.965], [7.205, 6.31, 3.438], [5.052, 5.749, 7.891], [4.458, 8.574, 8.051], [4.791, 4.593, 2.764], [3.413, 3.98, 9.963], [3.012, 2.837, 2.321], [3.258, 3.654, 7.385], [3.321, 1.071, 7.069], [0.925, 1.791, 8.04], [2.267, 5.883, 8.83], [3.924, 9.358, 4.789], [1.114, 0.094, 5.454]], "O": [[9.751, 5.661, 3.833], [6.476, 8.871, 3.957], [2.833, 8.483, 0.491], [5.788, 1.163, 6.204], [1.501, 5.848, 6.214], [8.94, 8.516, 4.354], [1.392, 1.417, 0.692], [3.576, 3.014, 4.941], [7.502, 5.721, 6.893], [2.099, 0.264, 2.95], [9.229, 9.543, 9.482], [1.799, 7.847, 4.025], [4.9, 6.836, 0.268], [0.677, 3.143, 5.729], [8.177, 5.089, 9.436], [5.956, 3.591, 6.324], [0.579, 4.494, 0.602], [9.104, 9.32, 6.933], [8.418, 2.617, 7.134], [0.463, 2.296, 3.009], [2.461, 5.999, 1.652], [6.331, 9.926, 0.063], [8.34, 4.346, 1.951], [4.771, 9.867, 2.128], [8.029, 8.37, 1.811], [5.284, 5.816, 5.163], [8.121, 3.659, 4.421], [3.754, 0.762, 9.638], [0.218, 4.447, 7.878], [4.642, 7.351, 2.961], [2.389, 4.913, 4.214], [8.571, 1.151, 5.016], [8.878, 2.561, 0.021]], "Si": [[9.946, 8.697, 8.211], [3.455, 3.862, 3.554], [2.043, 5.095, 0.406], [2.253, 9.368, 4.31], [8.957, 4.091, 0.487], [3.67, 4.919, 8.448], [4.389, 3.42, 1.373], [8.354, 5.004, 3.419], [9.384, 9.699, 5.378], [0.952, 5.902, 7.772], [1.746, 1.685, 2.246], [4.941, 9.007, 3.482], [5.186, 0.807, 0.764], [3.165, 9.156, 9.058], [7.73, 8.003, 3.335], [9.942, 2.996, 7.264], [5.391, 7.281, 8.76], [8.079, 6.297, 8.354], [5.98, 5.236, 6.547], [5.518, 5.956, 3.532], [1.72, 0.554, 7.018]]}}, "run_times": ["a learned potential's quench at 7 K/ps in LAMMPS, 4 melts to a run, 4 runs (400 to 403 atoms): 4,763 to 5,131 s each on 4 vCPUs (AMD EPYC).", "a learned potential's quench of 6 small cells in LAMMPS (80 atoms): 261 s on 4 vCPUs (AMD EPYC).", "r²SCAN relaxation, 6 runs (80 atoms): 17 to 33 s each on 16 vCPUs (AMD EPYC, Intel Xeon).", "r²SCAN single point, 6 runs (80 atoms): 5 to 10 s each on 16 vCPUs (AMD EPYC).", "HSE06 single point, 6 runs (80 atoms): 11 to 16 s each on 16 vCPUs (AMD EPYC)."]}